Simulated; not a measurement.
{"formula": "Ra2MgMoO6", "space_group": "Fm-3m", "property": "phonon spectrum", "method": {"name": "harmonic phonons by finite displacements in r²SCAN", "program": "The DFT code for the forces and phonopy 4.13 for the interpolation, with our own scripts for the force constants and sums", "known_error": "In our tests of r²SCAN on insulators without moments, the highest optical frequency at Γ, without any longitudinal shift, was typically 1.3% from the measured one (91 crystals) and the entropy at 298 K 1.2% (62), with nine in ten within about 6 and 4%, but one soft polar mode was 30% too low."}, "notes": ["The force constants are from frozen waves at 6 distinct wavevectors, on a superlattice that is at least 16 Å across.", "The LO–TO splitting is from Born charges and ε∞ found by perturbation theory with r²SCAN.", "The sums over the modes are given whether or not the crystal survives to each temperature, and leave out anharmonicity and thermal expansion.", "An instability between the calculated wavevectors could be missed, as could a weak one to a uniform strain.", "The Debye temperature is that of a Debye spectrum with the same mean frequency, and can lie far from the usual one, which rests on the sound waves.", "The dispersion's lines are in the reciprocal axes of the conventional cell, and run from Γ up to the wave that doubles the primitive cell. A point with * is interpolated, which is least sure for the lowest branches, and can make a real mode imaginary. At ζ = 0 the longitudinal modes have their shift for that direction.", "The vibrations are calculated without spin–orbit coupling, which can shift them with such heavy atoms.", "The remaining notes are on the crystal's structure and ground state.", "Nearly all the compounds of Ra from which the hull is built are copies of like elements' compounds, so a missing competing phase is likelier than usual.", "The gap in r²SCAN is typically 20 to 30% too narrow, by our tests."], "structure": {"cell": {"a": 8.227}, "sites": [["Ra", "8c", 0.25, 0.25, 0.25], ["Mg", "4a", 0, 0, 0], ["Mo", "4b", 0.5, 0.5, 0.5], ["O", "24e", 0.2643, 0, 0]], "relaxed_in": "r²SCAN", "starting_structure": "a guess, made by putting other elements into another crystal's structure, with its cell estimated from like compounds, by learned potentials and a fit to DFT's volumes"}, "values": {"has_imaginary_modes": false, "highest_frequency_cm-1": 745, "optical_frequencies_at_gamma_cm-1": [102, 102, 102, 147, 147, 147, 188, 188, 188, 240, 240, 240, 284, 284, 284, 360, 360, 360, 434, 434, 434, 472, 472, 544, 544, 544, 745], "frequencies_at_zone_boundary_cm-1": {"L": [71, 71, 83, 85, 85, 98, 159, 159, 202, 214, 214, 221, 264, 272, 272, 286, 319, 319, 369, 369, 418, 418, 454, 461, 461, 481, 537, 537, 681, 732], "X": [79, 79, 80, 82, 82, 121, 165, 165, 190, 203, 224, 228, 228, 270, 270, 293, 293, 319, 402, 402, 406, 406, 440, 473, 479, 529, 529, 585, 629, 727]}, "dispersion_cm-1": {"(ζ, 0, 0)": {"ζ = 0": [0, 0, 0, 102, 102, 102, 147, 147, 163, 188, 188, 188, 240, 240, 284, 284, 284, 317, 360, 360, 434, 434, 434, 467, 472, 472, 544, 544, 663, 745], "ζ = 1/2": [60, 60, 87, 92, 92, 92, 156, 156, 186, 196, 215, 215, 243, 243, 266, 295, 295, 302, 376, 376, 425, 425, 443, 454, 476, 530, 537, 537, 655, 738], "ζ = 1": [79, 79, 80, 82, 82, 121, 165, 165, 190, 203, 224, 228, 228, 270, 270, 293, 293, 319, 402, 402, 406, 406, 440, 473, 479, 529, 529, 585, 629, 727]}, "(ζ, ζ, 0)": {"ζ = 0": [0, 0, 0, 102, 102, 102, 147, 147, 163, 188, 188, 188, 240, 240, 284, 284, 284, 317, 360, 360, 434, 434, 434, 467, 472, 472, 544, 544, 663, 745], "ζ = 1/2": [61, 72, 82, 88, 92, 101, 160, 171, 189, 214, 214, 222, 252, 259, 271, 289, 308, 332, 365, 387, 413, 422, 453, 454, 460, 514, 538, 545, 666, 732], "ζ = 1": [79, 79, 80, 82, 82, 121, 165, 165, 190, 203, 224, 228, 228, 270, 270, 293, 293, 319, 402, 402, 406, 406, 440, 473, 479, 529, 529, 585, 629, 727]}, "(ζ, ζ, ζ)": {"ζ = 0": [0, 0, 0, 102, 102, 102, 147, 147, 163, 188, 188, 188, 240, 240, 284, 284, 284, 317, 360, 360, 434, 434, 434, 467, 472, 472, 544, 544, 663, 745], "ζ = 1/4*": [46, 46, 82, 91, 96, 96, 156, 156, 172, 202, 203, 203, 250, 250, 276, 304, 304, 305, 363, 363, 428, 428, 443, 474, 474, 475, 536, 536, 671, 740], "ζ = 1/2": [71, 71, 83, 85, 85, 98, 159, 159, 202, 214, 214, 221, 264, 272, 272, 286, 319, 319, 369, 369, 418, 418, 454, 461, 461, 481, 537, 537, 681, 732]}}, "density_of_states": {"bin_width_cm-1": 40, "percent_of_modes": [0, 7, 13, 2, 9, 10, 10, 9, 2, 6, 7, 10, 2, 7, 1, 0, 3, 0, 3]}, "mean_frequency_cm-1": 310, "mean_frequency_by_element_cm-1": {"Ra": 91, "Mg": 261, "Mo": 273, "O": 398}, "debye_temperature_of_the_mean_frequency_K": 595, "widest_gap_cm-1": 45, "branch_groups": [{"branches": 6, "range_cm-1": [0, 121], "kinetic_energy_percent": {"Ra": 93}}, {"branches": 12, "range_cm-1": [147, 334], "kinetic_energy_percent": {"O": 61, "Mg": 22, "Mo": 14}}, {"branches": 10, "range_cm-1": [358, 585], "kinetic_energy_percent": {"O": 87, "Mo": 10}}, {"branches": 1, "range_cm-1": [629, 681], "kinetic_energy_percent": {"O": 88, "Mo": 11}}, {"branches": 1, "range_cm-1": [726, 745], "kinetic_energy_percent": {"O": 100}}], "zero_point_energy_meV_per_atom": 57.7, "vibrational_free_energy_meV_per_atom": {"50 K": 57, "100 K": 55, "200 K": 44, "298 K": 24, "600 K": -73, "1000 K": -259}, "vibrational_entropy_J_per_K_mol_atoms": {"50 K": 2.0, "100 K": 6.4, "200 K": 15.3, "298 K": 22.7, "600 K": 38.2, "1000 K": 50.4}, "isochoric_heat_capacity_J_per_K_mol_atoms": {"50 K": 4.0, "100 K": 9.2, "200 K": 16.6, "298 K": 20.2, "600 K": 23.5, "1000 K": 24.4}, "isochoric_specific_heat_at_298_K_J_per_g_K": 0.302, "mean_on_site_force_constant_N_per_m": {"Ra": 132, "Mg": 106, "Mo": 547, "O": 171}, "rms_displacement_along_one_axis_at_298_K_Å": {"Ra": 0.072, "Mg": 0.082, "Mo": 0.056, "O": 0.079}, "rms_displacement_along_one_axis_at_0_K_Å": {"Ra": 0.03, "Mg": 0.054, "Mo": 0.03, "O": 0.056}}, "ground_state": {"method": "r²SCAN", "program": "dft", "energy_above_hull_meV_per_atom": 0, "magnetic_order": "none"}, "notes_on_the_results": {"notes": ["The optical frequencies at Γ are without the shift of the longitudinal modes, which takes none above the highest.", "The zone's boundary is listed only where a wave doubles the cell. The softest mode there has 84% of its kinetic energy on Ra and 10% on Mo, and moves the atoms mostly across the wavevector. Ra moves furthest."]}, "run_times": {"this_property": ["r²SCAN single point, 5 runs (10 atoms, 128 k-points): 9 to 68 s each on 4 vCPUs (Intel Xeon), summing to 4.5 min.", "r²SCAN single point, 20 runs: from 28 s (20 atoms, 64 k-points) to 88 s (40 atoms, 32 k-points) on 16 vCPUs (Intel Xeon), summing to 20 min.", "r²SCAN DFPT permittivity and Born charges with their ground state (10 atoms, 5×5×5 k-mesh, 6×6×6 k-mesh for the field's response in a reduced basis, 10×10×10 k-mesh for the sum of the electric susceptibility): 3.5 min on 4 vCPUs (Intel Xeon).", "phonopy, phonon spectrum and thermal properties from given force constants (10 atoms): 2 s on 4 vCPUs (AMD EPYC).", "phonopy, phonon density of states from given force constants (10 atoms): 2 s on 4 vCPUs (AMD EPYC).", "phonopy, phonon dispersion from given force constants (10 atoms): 1 s on 4 vCPUs (AMD EPYC).", "Together these used 5.8 vCPU-hours."]}}